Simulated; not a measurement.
{"formula": "FrBaVSe4", "space_group": "P2_1/m", "property": "Bader charges", "method": {"name": "r²SCAN+rVV10, with Bader's analysis of the density", "program": "our DFT code", "known_error": "In our tests on over 100 crystals, our DFT code's and VASP's mean charges of an element differed by 0.01 e in the median, and by about 0.3 e at most, in perchlorates, where our DFT code's match a calculation with all the electrons."}, "notes": ["Sites are numbered by element in the order of the structure's list, and are given only where an element's atoms differ by 0.05 e or more.", "A Bader charge is not an oxidation state: in a salt it's usually smaller, and in an alloy it also counts how the atoms share the space.", "Our own script averages the atoms' charges, and gives any maximum of the density on a bond between two like atoms of a non-metal or metalloid to those atoms.", "The values leave out spin–orbit coupling.", "The remaining notes are on the crystal's structure and ground state.", "Nearly all the compounds of Fr from which the hull is built are copies of like elements' compounds, so a missing competing phase is likelier than usual.", "The gap in r²SCAN+rVV10 is typically 20 to 30% too narrow, by our tests."], "values": {"mean_charges_e": {"Fr": 0.83, "Ba": 1.46, "V": 1.42, "Se": -0.93}, "charges_of_unlike_sites_e": {"Se1": -1.02, "Se2": -0.9, "Se3": -0.9}, "mean_basin_volumes_Å3": {"Fr": 42.6, "Ba": 27.4, "V": 10.6, "Se": 38.1}}, "structure": {"cell": {"a": 6.752, "b": 7.139, "c": 10.327, "beta": 110.64}, "sites": [["Fr", "2e", 0.1589, 0.25, 0.4078], ["Ba", "2e", 0.2833, 0.25, 0.975], ["V", "2e", 0.6619, 0.25, 0.7961], ["Se", "2e", 0.8373, 0.25, 0.0319], ["Se", "2e", 0.8871, 0.25, 0.6791], ["Se", "4f", 0.4489, 0.5045, 0.7415]], "relaxed_in": "r²SCAN+rVV10", "starting_structure": "a guess, made by putting other elements into another crystal's structure, with its cell estimated from like compounds, by learned potentials and a fit to DFT's volumes"}, "ground_state": {"method": "r²SCAN+rVV10", "program": "our DFT code", "energy_above_hull_meV_per_atom": 0, "magnetic_order": "none"}, "run_times": {"this_property": ["Our DFT code, r²SCAN+rVV10 single point with Bader charges (14 atoms, 90 k-points): 33 s on 16 vCPUs (Intel Xeon)."]}}